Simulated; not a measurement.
{"series": "Pairs of N on a site of O with a defect on a site of O in crystalline InGaZnO4 with Ga and Zn ordered, at the charge +2", "what_changes": "the partner", "about": "These values are gathered from the members' own records, and the series may have further members that aren't given here. A pair of members is compared in the methods that have both. The methods disagree on it if two put it in opposite orders, each by more than any stated margin, and it's otherwise too close to tell if one is within that margin. Signs are counted likewise. A percentage is null where the mean size is within the margin. Agreement between methods doesn't show that they're right.", "quantities": [{"quantity": "the relaxation volume with the Fermi level tied to the conduction band's edge, in Å³", "methods_and_checks": ["Plane-wave PAW DFT, from supercells' stresses, with each method on its own lattice. Against measurements, and as a share of their mean size, HSE06 missed the volumes of 12 dopants in Si, Ge, GaAs and diamond by 20% on average, the pressure shifts of 16 levels in Si, Ge, GaAs and InP by 19%, and the traceless dipoles of 6 defects in Si and diamond by 26%, with every clear sign right. Most of those levels' shifts are largely the band's own. No other host was checked, and so no oxide or nitride."], "members": [{"member": "N on a site of O", "HSE06": 20.8, "DD-r²SCAN": 19.6, "r²SCAN": 19.1}, {"member": "a vacancy of O", "note": "In the search this pair lay above its separated parts at every Fermi level, so it isn't bound, and would last only while they can't move.", "HSE06": 17.4, "DD-r²SCAN": 13.7, "r²SCAN": 12.7}], "agreement": {"margin": 0.7, "all methods": {"on_each_member's_sign": {"agree": 2, "disagree": 0}, "on_each_pair's_order": {"agree": 1, "disagree": 0}}, "DD-r²SCAN against HSE06": {"on_each_member's_sign": {"agree": 2, "disagree": 0}, "on_each_pair's_order": {"agree": 1, "disagree": 0}, "mean_difference": -2.45, "mean_absolute_difference_as_percent_of_the_mean_size": 12.8, "mean_absolute_difference_in_changes_between_members_as_percent_of_their_mean_size": 73.5}, "r²SCAN against HSE06": {"on_each_member's_sign": {"agree": 2, "disagree": 0}, "on_each_pair's_order": {"agree": 1, "disagree": 0}, "mean_difference": -3.2, "mean_absolute_difference_as_percent_of_the_mean_size": 16.8, "mean_absolute_difference_in_changes_between_members_as_percent_of_their_mean_size": 88.2}}}]}